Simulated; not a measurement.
{"material": "amorphous Ge₂₂Sb₁₅Te₆₃", "family": "chalcogenide glasses", "design": {"Ge": 22, "As": 0, "Sb": 15, "Si": 0, "Ga": 0, "chalcogens": {"Te": 100}}, "nominal_atomic_percent": {"Ge": 22, "Sb": 15, "Te": 63.0}, "method": "One small cell of this glass, which a learned potential quenched from the melt. r²SCAN-D3 in the DFT code relaxed the atoms without spin, in a cell whose volume the potential had set, and HSE06 was run on the result. A gap lies between a cell's highest filled and lowest empty levels at Γ. The gap without tail states leaves about four orbitals per hundred atoms out of each band. The formation energy is from the elements' crystals, with no correction. The quench is many orders of magnitude faster than any real melt's, and the glass has no hydrogen or pores, so a deposited film may be denser or lighter. This composition may crystallise or unmix when it is really melted. In tests r²SCAN-D3 lowered the potential's resting cells by 20 to 75 meV/atom, so the potential's structures are approximate.", "check_against_measurements": "None of these values has been checked against measurements.", "atoms_in_the_cell": {"Ge": 17, "Sb": 12, "Te": 50}, "shows_crystalline_order": false, "formation_energy_ev_per_atom": 0.015, "r2scan_gap_ev": 0.553, "r2scan_gap_without_tail_states_ev": 1.027, "hse06_gap_ev": 0.798, "hse06_gap_without_tail_states_ev": 1.323, "relaxation": {"converged": true, "steps": 19, "energy_change_ev": -2.931, "largest_force_left_ev_per_angstrom": 0.037}, "structure_from_the_learned_potential": {"cubic_cell_side_angstrom": 13.869, "positions_angstrom": {"Ge": [[5.477, 4.083, 0.727], [2.184, 7.52, 6.03], [12.954, 0.234, 10.709], [10.518, 5.939, 5.405], [5.523, 11.958, 11.501], [1.786, 11.062, 10.717], [9.653, 8.411, 8.41], [3.079, 6.253, 4.061], [12.555, 11.378, 7.841], [9.287, 5.099, 9.883], [1.414, 10.639, 4.381], [8.097, 12.468, 3.884], [4.07, 11.292, 0.616], [13.669, 7.289, 3.338], [7.425, 5.161, 8.261], [8.745, 3.574, 13.269], [11.623, 7.419, 1.912]], "Sb": [[8.597, 2.54, 3.413], [11.896, 6.856, 12.115], [3.965, 4.244, 6.39], [6.41, 1.163, 7.271], [0.967, 12.695, 1.027], [12.334, 13.256, 4.184], [6.405, 8.081, 10.743], [5.091, 9.633, 3.871], [12.711, 1.852, 0.08], [8.198, 12.703, 0.226], [1.448, 5.613, 0.286], [8.684, 11.901, 8.648]], "Te": [[1.844, 10.184, 13.251], [4.05, 13.518, 12.995], [11.197, 13.481, 8.809], [0.674, 4.814, 3.52], [8.226, 4.55, 5.886], [5.459, 3.44, 8.833], [7.038, 10.794, 5.545], [9.335, 0.295, 5.435], [9.745, 2.626, 10.62], [11.631, 9.105, 13.784], [13.115, 10.985, 2.558], [11.809, 5.142, 0.551], [12.312, 12.972, 12.983], [12.769, 2.913, 10.752], [10.623, 10.09, 6.507], [2.08, 8.32, 2.446], [4.353, 6.441, 0.004], [9.592, 7.646, 3.502], [11.33, 3.758, 3.762], [6.323, 2.575, 12.677], [0.844, 6.865, 11.672], [6.49, 13.719, 2.253], [7.716, 4.896, 1.844], [0.403, 12.647, 6.191], [3.809, 2.769, 2.226], [3.962, 13.72, 7.23], [11.302, 6.291, 8.671], [2.091, 2.189, 6.817], [0.03, 4.229, 7.126], [5.764, 6.929, 4.195], [3.492, 9.777, 6.267], [1.821, 3.272, 10.573], [9.939, 1.462, 0.908], [7.247, 13.646, 10.446], [0.1, 1.207, 2.685], [13.811, 9.68, 9.448], [6.52, 10.279, 13.352], [13.515, 8.19, 5.791], [9.564, 11.2, 2.157], [9.531, 10.005, 10.543], [3.086, 12.433, 3.106], [8.505, 6.434, 12.004], [11.917, 2.464, 6.225], [4.214, 10.495, 9.762], [6.939, 7.757, 7.891], [2.492, 6.188, 8.214], [2.166, 2.925, 13.332], [5.508, 2.252, 4.658], [4.463, 6.033, 11.085], [1.543, 13.593, 10.1]]}}, "structure_relaxed_by_dft": {"cubic_cell_side_angstrom": 13.869, "positions_angstrom": {"Ge": [[5.385, 3.969, 0.746], [2.581, 7.606, 5.778], [12.927, 0.479, 10.823], [10.639, 5.818, 5.45], [5.855, 11.695, 11.748], [1.959, 11.324, 10.695], [9.522, 8.333, 7.812], [3.703, 6.602, 3.617], [12.932, 11.496, 7.716], [9.155, 5.004, 9.852], [1.297, 10.645, 4.225], [8.036, 12.768, 4.256], [4.075, 10.992, 0.869], [0.06, 7.199, 3.352], [7.389, 5.012, 8.164], [8.644, 3.651, 13.391], [11.865, 7.259, 1.925]], "Sb": [[8.381, 2.652, 3.865], [11.771, 6.327, 12.108], [4.083, 4.015, 6.317], [6.388, 0.664, 7.282], [0.93, 12.688, 0.673], [12.09, 13.025, 3.902], [6.324, 8.084, 10.778], [5.121, 10.509, 4.141], [12.038, 1.695, 0.229], [8.388, 12.291, 0.528], [1.491, 5.385, 0.224], [9.037, 11.969, 8.651]], "Te": [[1.839, 10.176, 13.125], [4.534, 13.263, 13.344], [11.594, 13.575, 8.693], [0.975, 4.72, 3.97], [7.943, 5.024, 5.621], [5.515, 3.25, 8.703], [6.826, 11.522, 6.257], [9.448, 0.584, 5.697], [9.51, 2.515, 10.476], [11.74, 8.757, 13.65], [13.018, 11.001, 2.115], [11.888, 4.882, 0.829], [11.887, 13.02, 12.832], [12.5, 3.075, 10.501], [10.975, 10.407, 6.421], [2.131, 8.397, 2.301], [4.287, 6.357, 0.028], [9.854, 7.525, 3.492], [11.246, 3.609, 3.9], [6.243, 2.754, 12.53], [0.798, 6.511, 11.585], [6.432, 13.518, 2.237], [7.521, 4.979, 1.863], [0.405, 12.802, 5.848], [3.513, 2.82, 2.104], [3.724, 0.004, 7.9], [11.192, 6.344, 8.881], [2.045, 2.134, 6.788], [0.092, 4.628, 6.595], [6.063, 7.966, 3.741], [3.266, 10.108, 6.292], [1.56, 3.266, 10.388], [9.442, 1.28, 1.251], [7.558, 13.378, 10.742], [13.659, 1.128, 2.483], [0.185, 9.785, 9.365], [6.809, 9.913, 13.435], [13.811, 8.248, 5.74], [9.341, 11.011, 2.873], [9.407, 9.686, 10.142], [2.766, 12.654, 2.869], [8.433, 6.323, 12.009], [11.935, 2.568, 6.401], [4.46, 10.577, 9.829], [6.488, 7.443, 7.99], [2.757, 6.148, 7.964], [2.171, 2.777, 13.231], [5.518, 1.655, 4.798], [4.186, 6.247, 11.104], [1.629, 0.303, 10.342]]}}, "run_times": ["a learned potential's quench at 0.5 K/ps in LAMMPS, 4 melts to a run, 4 runs (400 atoms): 3,928 to 3,983 s each on 4 vCPUs (Intel Xeon).", "a learned potential's quench of 6 small cells in LAMMPS (81 atoms): 154 s on 4 vCPUs (Intel Xeon).", "r²SCAN-D3 relaxation, 6 runs (79 to 81 atoms): 239 to 449 s each on 16 vCPUs (AMD EPYC, Intel Xeon).", "r²SCAN-D3 single point, 6 runs (79 to 81 atoms): 7 to 27 s each on 16 vCPUs (AMD EPYC, Intel Xeon).", "HSE06 single point, 6 runs (79 to 81 atoms): 36 to 94 s each on 16 vCPUs (AMD EPYC, Intel Xeon)."]}